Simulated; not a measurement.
{"series": "Local modes of P_i(+1) across hosts", "what_changes": "the host", "about": "These values are gathered from the members' own records, and the series may have further members that aren't given here. A pair of members is compared in the methods that have both. The methods disagree on it if two put it in opposite orders, each by more than any stated margin, and it's otherwise too close to tell if one is within that margin. Signs are counted likewise. A percentage is null where the mean size is within the margin. Agreement between methods doesn't show that they're right.", "quantities": [{"quantity": "the harmonic wavenumber of the highest local vibrational mode of the defect's light atoms and their neighbours, in cm⁻¹", "methods_and_checks": ["Plane-wave PAW DFT in VASP, by finite displacements, in cells of 64 to 224 sites. Each method relaxes the defect itself, on one fixed lattice. A mode counts as local only outside the host's phonon bands, so a defect with none may still vibrate faster than one whose mode lies in a gap between them. Another method's value is for the mode that is highest in r²SCAN, though it may not be that method's own highest. It's r²SCAN's value times their ratio, which may be from a smaller cell or fewer k-points. A small v is a vacancy. For modes of heavier atoms, r²SCAN passed a check against 45 measured lines in semiconductors, with none in an oxide. It found no mode for one. Its harmonic values of the rest were 2.0% off on average and 9% at worst, and its changes between defects in one host were 8% off, with the right sign in 269 of the 270 that were over 3%. HSE06 was about 2% off, and PBEsol and RPBE 3 to 4% too low."], "members": [{"member": "zinc-blende GaP", "note": "In r²SCAN it lies 21% above the host's phonon bands. The light atom with the largest share is P (50%), which is nearest to P at 2.19 Å and P at 2.19 Å.", "r²SCAN": 482.0, "HSE06": 498.0, "PBEsol": 468.0, "RPBE": 480.0}, {"member": "zinc-blende InP", "note": "In r²SCAN it lies 27% above the host's phonon bands. The light atom with the largest share is P (52%), which is nearest to P at 2.23 Å and P at 2.23 Å.", "r²SCAN": 433.0, "HSE06": 446.0, "PBEsol": 423.0, "RPBE": 437.0}], "agreement": {"margin": 10.0, "all methods": {"on_each_member's_sign": {"agree": 2, "disagree": 0}, "on_each_pair's_order": {"agree": 1, "disagree": 0}}, "HSE06 against r²SCAN": {"on_each_member's_sign": {"agree": 2, "disagree": 0}, "on_each_pair's_order": {"agree": 1, "disagree": 0}, "mean_difference": 14.5, "mean_absolute_difference_as_percent_of_the_mean_size": 3.2, "mean_absolute_difference_in_changes_between_members_as_percent_of_their_mean_size": 6.1}, "PBEsol against r²SCAN": {"on_each_member's_sign": {"agree": 2, "disagree": 0}, "on_each_pair's_order": {"agree": 1, "disagree": 0}, "mean_difference": -12.0, "mean_absolute_difference_as_percent_of_the_mean_size": 2.6, "mean_absolute_difference_in_changes_between_members_as_percent_of_their_mean_size": 8.2}, "RPBE against r²SCAN": {"on_each_member's_sign": {"agree": 2, "disagree": 0}, "on_each_pair's_order": {"agree": 1, "disagree": 0}, "mean_difference": 1.0, "mean_absolute_difference_as_percent_of_the_mean_size": 0.7, "mean_absolute_difference_in_changes_between_members_as_percent_of_their_mean_size": 12.2}}}]}